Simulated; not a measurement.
{"title": "Diffusion of Ga through W₂C, as an interstitial", "series": ["Ga in conducting carbides, between the sites", "Guests in W₂C, between the sites"], "method": "Plane-wave PAW DFT in our DFT code, in a neutral periodic cell of the ideal crystal, of fixed size, at 0 K, with no zero-point energy or spin–orbit coupling. The learned potential PET-OMat-S 1.0 proposed starting structures, and gives none of the values. r²SCAN relaxed them with quicker settings: a 2×2×2 k-mesh, a smearing of 0.2 eV, coarser grids, larger cores for a host's late metals, and plane waves that fade out around 390 eV. r²SCAN's energies are single points at those structures, on a 6×6×6 mesh (interpolated from a coarser one) with that cutoff at 390 eV and a search for lower electronic and magnetic states, and are extrapolated from a smearing of 0.1 eV to none. PBEsol, RPBE and optB86b-vdW gave single points on the coarse mesh, with spin only where r²SCAN has moments and with those structures stretched to each one's own lattice, and take r²SCAN's correction for the mesh.", "search": "The potential found 30 forms and tried 119 paths between them. r²SCAN then made 26 relaxations, screened the saddles that could matter by single points, and made 14 climbing-image elastic bands, from bent starts. No saddle's vibrations were calculated. The search lets the guest push out a host atom that stays near, but adds no other defect to the ideal crystal. This is diffusion through the perfect lattice, while in a real film grain boundaries are often much faster.", "definitions": "The migration barrier is the highest saddle of the lowest path found on which the guest can travel without end, over the defect's lowest form. The highest saddle over the guest's own element is the solution energy plus the barrier. The guest comes from orthorhombic (α) Ga. The host's formation energy takes its carbon from diamond. A relaxation volume is by how much the defect would swell the crystal at a fixed shape (which the bulk modulus also assumes), and directions are on the conventional cell's three axes.", "known_errors": "Interstitials' barriers in compounds haven't been checked against measurements. In tests, a final mesh 1.6 times as dense moved 9 barriers by 0.01 eV on average (0.4% of their size, and 0.03 eV at most), and 21 vacancies' formation energies by 0.03 eV on average (1.4% of their size, and 0.13 eV at most). Cells of twice the size moved 14 barriers by 0.09 eV on average (3.0% of their size, and 0.39 eV at most), and 12 vacancies' formation energies by 0.07 eV on average (2.3% of their size, and 0.29 eV at most). VASP in our DFT code's place moved 7 barriers by 0.01 eV on average (0.3% of their size, and 0.02 eV at most), and 4 vacancies' formation energies by 0.01 eV on average (0.3% of their size, and 0.02 eV at most). The search can miss a lower path or form. Of 53 routes that a test searched again, twice as hard and with other potentials, 4 ended with a saddle or a resting form over 0.1 eV lower, and 2 with one that much higher, by up to 23% of the barrier. ", "host": {"name": "W₂C", "structure": "ε-Fe₂N type, a hexagonal metal with half its octahedral holes filled", "space_group": "P-31m (162)", "r²SCAN lattice constants, Å": [5.226, 5.226, 4.745], "r²SCAN bulk modulus, GPa": 352, "supercell": "108 sites, at least 11.48 Å from their images", "formation energy, eV per atom": {"r²SCAN": -0.03, "PBEsol": -0.08, "RPBE": -0.05, "optB86b-vdW": -0.07}, "r²SCAN mean Bader charges, e": {"W": 0.89, "C": -1.78}, "r²SCAN chemical potentials, in eV from the pure elements'": {"W-rich": {"W": 0.0, "C": -0.08}, "C-rich": {"W": -0.04, "C": 0.0}}}, "values": {"migration barrier, eV": {"r²SCAN": 1.27, "PBEsol": 1.36, "RPBE": 1.19, "optB86b-vdW": 1.27}, "solution energy, eV": {"r²SCAN": 4.72, "PBEsol": 4.55, "RPBE": 4.8, "optB86b-vdW": 4.48}, "highest saddle over the guest's own element, eV": {"r²SCAN": 5.99, "PBEsol": 5.91, "RPBE": 5.99, "optB86b-vdW": 5.75}, "directions": "That barrier is for travel within the (0 0 1) plane or any equivalent.", "migration barrier in all three dimensions, eV": {"r²SCAN": 2.36, "PBEsol": 2.69, "RPBE": 2.32, "optB86b-vdW": 2.5}, "agreement": "r²SCAN, PBEsol, RPBE and optB86b-vdW put the migration barrier from 1.19 to 1.36 eV, a spread of 13% of r²SCAN's value."}, "rates": {"about": "Each is log₁₀ of a rate in s⁻¹, as ν exp(−E/kT) with that functional's energy. ν is 2.7 THz, the frequency in a sine-shaped well of the limiting hop's r²SCAN height, length and mass. That leaves out the entropy and the number of equivalent hops, which can add two or more decades, and an error of 0.1 eV is 0.75 decades at 400 °C.", "one interstitial's passages over the highest saddle": {"100 °C": {"r²SCAN": -4.7, "PBEsol": -6.0, "RPBE": -3.7, "optB86b-vdW": -4.7}, "400 °C": {"r²SCAN": 2.9, "PBEsol": 2.2, "RPBE": 3.5, "optB86b-vdW": 2.9}, "800 °C": {"r²SCAN": 6.5, "PBEsol": 6.0, "RPBE": 6.8, "optB86b-vdW": 6.5}}}, "the lowest form, in r²SCAN": {"form": "The guest lies off the sites, 2.11 Å from the nearest.", "guest's nearest atoms' distances, Å": {"C": [2.28, 2.28], "W": [2.45, 2.45, 2.45, 2.45, 2.45, 2.45]}, "guest's Bader charge, e": 0.01, "guest's Bader volume, Å³": 11.3, "guest's moment, μB": 0.0, "relaxation volume, Å³": 13.1, "atoms around the guest (x y z from it, Å)": "C 0.00 0.00 -2.28; C 0.00 0.00 2.28; W 1.02 1.76 1.36; W 1.02 -1.76 1.36; W 2.04 0.00 -1.36; W -2.03 0.00 1.36; W -1.02 1.76 -1.36; W -1.02 -1.76 -1.36; C 2.62 -1.52 0.00; C 0.00 -3.03 0.00; C 2.62 1.52 0.00; C -2.63 -1.52 0.00; C 0.00 3.03 0.00; C -2.63 1.52 0.00"}, "the highest saddle, in r²SCAN": {"on a hop in which": "the guest moves 3.02 Å", "guest's nearest atoms' distances, Å": {"W": [2.28, 2.28, 2.61, 2.61, 2.62, 2.62], "C": [2.73, 2.73, 2.84, 2.84, 2.86, 2.86]}, "guest's Bader charge, e": -0.1, "guest's Bader volume, Å³": 12.1, "guest's moment, μB": 0.0, "relaxation volume, Å³": 16.0, "atoms around the guest (x y z from it, Å)": "W -1.51 0.00 1.71; W 1.50 0.00 -1.72; W 1.78 -1.49 1.19; W 1.78 1.49 1.19; W -1.78 -1.49 -1.21; W -1.78 1.49 -1.21; C -2.73 0.00 -0.01; C 2.73 0.00 -0.01; C -0.05 -1.49 2.42; C -0.05 1.49 2.42; C 0.06 -1.49 -2.44; C 0.06 1.49 -2.44; W -0.85 -2.98 1.20; W -0.85 2.98 1.20; W 0.86 -2.98 -1.22; W 0.86 2.98 -1.22"}, "path": {"about": "Energies here are r²SCAN's with the quicker settings, over form A, which is the lowest with the final ones. These hops can be repeated without end, and each round advances the guest by 2.61 Å along [0 1 0] on average.", "forms": {"A": {"energy, eV": 0.0, "form": "The guest lies off the sites, 2.11 Å from the nearest."}, "B": {"energy, eV": 0.41, "form": "The guest lies off the sites, 2.1 Å from the nearest."}}, "hops": [{"from": "B", "to": "B", "in which": "the guest moves 3.02 Å", "top, eV": 1.34}]}, "run_times": ["r²SCAN relaxation of the perfect supercell, in our DFT code (108 atoms): 67 s on 16 vCPUs (AMD EPYC).", "r²SCAN single points at the full cutoff, on the fine mesh with a search for lower electronic states, and on the coarse mesh, in our DFT code (108 atoms): 390 s on 32 vCPUs (AMD EPYC).", "single points in PBEsol, RPBE, optB86b-vdW, in our DFT code (108 atoms): 149 s on 8 vCPUs (AMD EPYC).", "relaxations of a reference crystal or molecule in each functional, in our DFT code, 8 runs (1 to 9 atoms): 4 to 217 s each on 8 vCPUs (AMD EPYC, Intel Xeon).", "a search for forms and paths with the learned potential PET-OMat-S 1.0, which only proposes structures (109 atoms): 1,700 s on 8 vCPUs (AMD EPYC).", "a stretch of the search for the lowest path, which is many r²SCAN relaxations and elastic bands, in our DFT code (109 atoms): 314 s on one H100.", "r²SCAN single points at the full cutoff, on the fine mesh with a search for lower electronic states, and on the coarse mesh, in our DFT code, 3 runs (109 atoms): 29 to 44 s each on one H100.", "single points in PBEsol, RPBE, optB86b-vdW, in our DFT code (109 atoms): 17 s on one H100."]}